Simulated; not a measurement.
{"property": "how strain changes a point defect's energies", "host": "zinc-blende GaP", "formula": "GaP", "defect": "Tc on a site of Ga", "symbol": "Tc_Ga", "method": "Plane-wave PAW DFT, in a supercell of 256 sites with one k-point away from Γ, Gaussian smearing of 0.01 eV and no symmetry, at 0 K and without vibrations, dispersion or spin–orbit coupling. Each charge starts from its own lowest site, structure and spin, which a search of many sites, rebonded shapes and random moves had found in r²SCAN and HSE06, without strain. HSE06 relaxed the atoms to 0.005 eV/Å without strain, and to 0.01 at each strain of the series. DD-r²SCAN and r²SCAN each moved the atoms again, without strain. Each method has its own lattice and elastic constants, and its cutoff's middle is 390 eV in HSE06, 570 eV in DD-r²SCAN and 570 eV in r²SCAN. DD-r²SCAN is a dielectric-dependent global hybrid on r²SCAN, whose 10.7% of exact exchange is the inverse of r²SCAN's optical permittivity. G₀W₀ gives only the slope of the host's gap, on r²SCAN's orbitals and lattice and among 6×6×6 k-points. Each relaxed cell was searched for lower electronic states, with an open shell's net spin held. A strained one starts from the unstrained structure and magnetic order, so another form may come lower under strain. Dipoles come from the stress less the perfect supercell's, averaged over the defect's own symmetry. Charged formation energies have Kumagai and Oba's correction, with r²SCAN's static permittivity and its slope in the strain. Their dipoles take the band edge's own slope, in place of the program's estimated offset.", "known_error": "Against measurements, and as a share of their mean size, HSE06 missed the volumes of 12 dopants in Si, Ge, GaAs and diamond by 20% on average, the pressure shifts of 16 levels in Si, Ge, GaAs and InP by 19%, and the traceless dipoles of 6 defects in Si and diamond by 26%, with every clear sign right. Most of those levels' shifts are largely the band's own. No other host was checked, and so no oxide or nitride.", "definitions": "Strain and stress are positive in tension. The conventional cell's a lies along x and its b in the plane of x and y, and tensors are listed as xx, yy, zz, yz, xz and xy. The elastic dipole is minus the formation energy's slope in the strain, with the atoms' chemical potentials fixed. The relaxation volume is that energy's slope in the pressure, where 1 Å³ is 6.24 meV/GPa. It's the crystal's change of volume at a fixed number of sites. An atom's listed neighbours are only its nearest, and may leave out bonds that are over about a tenth longer. A charged defect's values depend on where its electrons go, and have the Fermi level tied to the valence band's top unless they name the conduction band. Where a strain splits either edge, dipoles and slopes take its mean, while the series takes the highest valence state and the lowest conduction one. Under biaxial strain the crystal is a film on the named plane with a free face, and under uniaxial stress a bar along the named direction with free sides, both by linear elasticity. Slopes are for the printed orientation under each equivalent plane or direction. The series takes at each sign the one that lowers the energy most, as if the defect could turn. Each charge is oriented and turned by itself, so the difference of two charges' printed slopes needn't be a level's.", "notes": ["At some strains the program doubted the state or energy of the charge +1 (changed_orbitals).", "At a biaxial strain of +1% in HSE06, the charge -1 may have changed its form, as its energy is 19 meV lower than the stresses account for.", "At a uniaxial strain of +1% in HSE06, the charge -1 may have changed its form, as its energy is 17 meV lower than the stresses account for."], "host_crystal": {"space_group": "F-43m", "gap_under_pressure_meV_per_GPa": {"G₀W₀": -13.3}}, "states": [{"charge": 1, "net_spin_μB": 1}, {"charge": 0, "net_spin_μB": 0}, {"charge": -1, "net_spin_μB": 1}], "levels": [{"transition": "(+1/0)"}, {"transition": "(0/-1)"}], "agreement_of_the_methods": "Each of the defect's volumes and slopes has 3 methods. Of the 12 that aren't close to zero, they agree on every sign, and their range is a median 16% of the largest size. They agree on the order of the charges' volumes.", "run_times": ["HSE06 relaxation and search for lower states of the perfect supercell, in the DFT code (256 atoms): 56 s on one H200.", "HSE06 relaxation and search for lower states, in the DFT code, 4 runs (256 atoms): 87 to 199 s each on one H100.", "HSE06 relaxations and searches for lower states under strain of the perfect supercell, in the DFT code, 3 runs (256 atoms): 96 to 100 s each on one H200.", "HSE06 relaxations and searches for lower states under strain of the perfect supercell, in the DFT code (256 atoms): 179 s on one H100.", "HSE06 relaxations and searches for lower states under strain, in the DFT code, 3 runs (256 atoms): 676 to 1,471 s each on one H100.", "DD-r²SCAN relaxation and search for lower states of the perfect supercell, in the DFT code (256 atoms): 99 s on one H200.", "DD-r²SCAN relaxation and search for lower states, in the DFT code, 3 runs (256 atoms): 153 to 371 s each on one H100.", "r²SCAN relaxation and search for lower states of the perfect supercell, in the DFT code (256 atoms): 223 s on 32 vCPUs (AMD EPYC).", "r²SCAN relaxation and search for lower states, in the DFT code, 3 runs (256 atoms): 656 to 1,576 s each on 32 vCPUs (AMD EPYC 9755)."]}